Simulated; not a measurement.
{"formula": "GdY7O12", "space_group": "I2_12_12_1", "property": "effective masses", "method": {"name": "r²SCAN without spin–orbit coupling or phonons, as the bare bands' conductivity masses, averaged over each edge's carriers at 300 K", "program": "The DFT code and BoltzTraP2 26.3.1", "known_error": "We have no test on magnets or on bands as narrow as its holes', whose masses depend strongly on the functional, and whose real carriers often hop as small polarons."}, "notes": ["A carrier's mass is the harmonic mean over directions.", "The distance to the next band is the least at one k-point, among the states within 0.1 eV of the edge.", "A density-of-states mass is that of one band with both spins which would hold as many carriers.", "Spin–orbit coupling on its heavy atoms can change the masses markedly.", "The moments are held in their order, which a real crystal may have lost at 300 K. Another order, even of nearly the same energy, can halve or double a heavy mass.", "Coordinates of k are in the reciprocal axes of the conventional cell.", "The remaining notes are on the crystal's structure and ground state.", "The gap in r²SCAN is typically 20 to 30% too narrow, by our tests.", "r²SCAN can choose the wrong magnetic order, or give one to a crystal that really has none."], "caution": "The crystal's structure or ground state is in some doubt; see the notes after the results.", "values": {"electron_mass_mₑ": 0.63, "electron_masses_by_direction_mₑ": {"along a": 0.61, "along c": 0.63, "along b": 0.65}, "electron_density_of_states_mass_mₑ": 0.42, "effective_density_of_conduction_states_at_300_K_per_cm3": 6.9e+18, "conduction_bottom_at": "Γ", "distance_to_the_next_conduction_band_of_its_spin_eV": 0.34, "distance_to_the_conduction_bottom_of_the_other_spin_eV": 0.05, "hole_mass_mₑ": 6.4, "hole_masses_by_direction_mₑ": {"along c": 4.0, "along b": 7.5, "along a": 12}, "hole_density_of_states_mass_mₑ": 5.0, "effective_density_of_valence_states_at_300_K_per_cm3": 2.8e+20, "valence_top_at": "near k = (0.44, 0, 0)", "distance_to_the_next_valence_band_of_its_spin_eV": 0.0, "distance_to_the_valence_top_of_the_other_spin_eV": 0.16}, "structure": {"cell": {"a": 10.63, "b": 10.633, "c": 10.639}, "sites": [["Gd", "4c", 0, 0.25, 0.2181], ["Y", "4a", 0.2832, 0, 0.25], ["Y", "4a", 0.7816, 0, 0.25], ["Y", "4b", 0.25, 0.2167, 0], ["Y", "4b", 0.25, 0.7176, 0], ["Y", "4c", 0, 0.25, 0.7174], ["Y", "8d", 0.0007, 0.4998, 0.9988], ["O", "8d", 0.0982, 0.1408, 0.8698], ["O", "8d", 0.0996, 0.3608, 0.3718], ["O", "8d", 0.1297, 0.4012, 0.6414], ["O", "8d", 0.1307, 0.0963, 0.139], ["O", "8d", 0.1404, 0.13, 0.5985], ["O", "8d", 0.1423, 0.3706, 0.0979]], "relaxed_in": "r²SCAN", "starting_structure": "a guess, made by putting other elements into another crystal's structure, and relaxing or resizing it with learned potentials"}, "ground_state": {"method": "r²SCAN", "program": "dft", "energy_above_hull_meV_per_atom": 1, "magnetic_order": "ferromagnetic", "kind_of_order_is_decided_in_this_method": false}, "notes_on_the_results": {"notes": ["The remaining notes are on the crystal's structure and ground state.", "The magnetic order is undecided, since the lowest states are too close to rank with confidence.", "The gap depends on the order: in r²SCAN and on the same k-points, another state, with opposed spins and no net moment, has a gap that is 0.08 eV wider."]}, "run_times": {"this_property": ["r²SCAN single point with band energies, 8 runs (40 atoms, 72 k-points, spin-polarised): from 56 s (bands at 1 k-point) to 5.3 min (bands at 160 k-points) on 16 vCPUs (AMD EPYC), summing to 30 min.", "BoltzTraP2, band interpolation and Boltzmann transport (40 atoms, 29 bands, 300 irreducible k-points): 7 s on 4 vCPUs (Intel Xeon).", "Together these used 8.1 vCPU-hours."]}}